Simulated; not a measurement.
{"series": "Interstitials diffusing along the (103)[010] symmetric tilt boundary of WSi2 (C11b)", "what_changes": "the moving element", "about": "These values are gathered from the members' own records, and the series may have further members that aren't given here. A pair of members is compared in the methods that have both. The methods disagree on it if two put it in opposite orders, each by more than any stated margin, and it's otherwise too close to tell if one is within that margin. Signs are counted likewise. A percentage is null where the mean size is within the margin. Agreement between methods doesn't show that they're right.", "quantities": [{"quantity": "migration barrier in the easiest direction, in eV", "methods_and_checks": ["r²SCAN forms and saddles in the DFT code, from a learned potential's search, with the other methods as single points on those structures, scaled to their own lattices. They're at 0 K, with one defect in a small periodic cell. Each migration barrier counts from the lowest state in its own cell, so a boundary that binds the mover can have a higher one than the crystal and still carry more. A migration barrier leaves out the cost of forming the defect. Antisites weren't sought beside a guest, while one of the host's own defects stands for any small group that was found with that atom less or more. Too few measurements could be compared to pass or fail our migration barriers in conducting compounds. The mean error of r²SCAN was 1.56 eV for 3 loosely measured activation energies of guests in films of TiN (205% of their size, with all of ours too high). Such measurements disagree widely, and a film may have open gaps between its grains."], "members": [{"member": "H as an interstitial", "r²SCAN": 0.27, "PBEsol": 0.25, "RPBE": 0.25}, {"member": "B as an interstitial", "r²SCAN": 2.95, "PBEsol": 2.89, "RPBE": 2.72}, {"member": "C as an interstitial", "r²SCAN": 2.24, "PBEsol": 2.23, "RPBE": 2.04}, {"member": "N as an interstitial", "r²SCAN": 0.79, "PBEsol": 0.9, "RPBE": 0.78}, {"member": "O as an interstitial", "r²SCAN": 0.66, "PBEsol": 0.59, "RPBE": 0.54}, {"member": "F as an interstitial", "note": "For F as an interstitial, at the boundary: its lowest form also has Si of the clean cell over 0.7 Å from any site, as when the guest pushes an atom aside or takes its place.", "r²SCAN": 0.83, "PBEsol": 0.64, "RPBE": 0.72}, {"member": "the Si interstitial", "r²SCAN": 0.49, "RPBE": 0.52}, {"member": "the W interstitial", "r²SCAN": 2.39, "PBEsol": 2.23, "RPBE": 2.22}]}, {"quantity": "segregation energy of the lowest state, in eV (negative where it's bound)", "methods_and_checks": ["r²SCAN forms and saddles in the DFT code, from a learned potential's search, with the other methods as single points on those structures, scaled to their own lattices. They're at 0 K, with one defect in a small periodic cell. Each migration barrier counts from the lowest state in its own cell, so a boundary that binds the mover can have a higher one than the crystal and still carry more. A migration barrier leaves out the cost of forming the defect. Antisites weren't sought beside a guest, while one of the host's own defects stands for any small group that was found with that atom less or more. Too few measurements could be compared to pass or fail our migration barriers in conducting compounds. The mean error of r²SCAN was 1.56 eV for 3 loosely measured activation energies of guests in films of TiN (205% of their size, with all of ours too high). Such measurements disagree widely, and a film may have open gaps between its grains. The perfect crystal's energy, from which a segregation energy counts, is corrected to a cell of 432 sites, by a method's own change there, or else by that of r²SCAN (or RPBE, for RPBE+D4). In MoSi2 and WSi2 a defect's energy can converge slowly with the cell's size. So a weak binding's sign may differ at a lower coverage. "], "members": [{"member": "H as an interstitial", "r²SCAN": -0.07, "PBEsol": -0.15, "RPBE": -0.18}, {"member": "B as an interstitial", "r²SCAN": -1.43, "PBEsol": -1.51, "RPBE": -1.63}, {"member": "C as an interstitial", "r²SCAN": -2.74, "PBEsol": -2.63, "RPBE": -2.51}, {"member": "N as an interstitial", "r²SCAN": -1.43, "PBEsol": -1.37, "RPBE": -1.29}, {"member": "O as an interstitial", "r²SCAN": -1.45, "PBEsol": -1.29, "RPBE": -1.29}, {"member": "F as an interstitial", "note": "For F as an interstitial, at the boundary: its lowest form also has Si of the clean cell over 0.7 Å from any site, as when the guest pushes an atom aside or takes its place.", "r²SCAN": -1.76, "PBEsol": -1.77, "RPBE": -1.78}, {"member": "the Si interstitial", "r²SCAN": -1.06, "PBEsol": -1.19, "RPBE": -1.32}, {"member": "the W interstitial", "note": "For the W interstitial, in the perfect crystal: its route in any direction passes a form with an atom on another element's site, and such routes weren't sought systematically.", "r²SCAN": -3.3, "PBEsol": -3.24, "RPBE": -3.22}], "agreement": {"margin": 0.05, "all methods": {"on_each_member's_sign": {"agree": 8, "disagree": 0}, "on_each_pair's_order": {"agree": 23, "disagree": 0, "too_close_to_tell": 5}}, "PBEsol against r²SCAN": {"on_each_member's_sign": {"agree": 8, "disagree": 0}, "on_each_pair's_order": {"agree": 25, "disagree": 0, "too_close_to_tell": 3}, "mean_difference": 0.0112, "mean_absolute_difference_as_percent_of_the_mean_size": 5.2, "mean_absolute_difference_in_changes_between_members_as_percent_of_their_mean_size": 10.8}, "RPBE against r²SCAN": {"on_each_member's_sign": {"agree": 8, "disagree": 0}, "on_each_pair's_order": {"agree": 23, "disagree": 0, "too_close_to_tell": 5}, "mean_difference": 0.0025, "mean_absolute_difference_as_percent_of_the_mean_size": 9.1, "mean_absolute_difference_in_changes_between_members_as_percent_of_their_mean_size": 19.0}}}, {"quantity": "migration barrier in the easiest direction less the perfect crystal's, in eV", "methods_and_checks": ["r²SCAN forms and saddles in the DFT code, from a learned potential's search, with the other methods as single points on those structures, scaled to their own lattices. They're at 0 K, with one defect in a small periodic cell. Each migration barrier counts from the lowest state in its own cell, so a boundary that binds the mover can have a higher one than the crystal and still carry more. A migration barrier leaves out the cost of forming the defect. Antisites weren't sought beside a guest, while one of the host's own defects stands for any small group that was found with that atom less or more. Too few measurements could be compared to pass or fail our migration barriers in conducting compounds. The mean error of r²SCAN was 1.56 eV for 3 loosely measured activation energies of guests in films of TiN (205% of their size, with all of ours too high). Such measurements disagree widely, and a film may have open gaps between its grains."], "members": [{"member": "H as an interstitial", "r²SCAN": -0.04, "PBEsol": -0.12, "RPBE": -0.07}, {"member": "B as an interstitial"}, {"member": "C as an interstitial", "r²SCAN": 1.36, "PBEsol": 1.31, "RPBE": 1.24}, {"member": "N as an interstitial", "r²SCAN": -0.1, "PBEsol": 0.05, "RPBE": -0.03}, {"member": "O as an interstitial", "r²SCAN": -0.29, "PBEsol": -0.38, "RPBE": -0.33}, {"member": "F as an interstitial", "note": "For F as an interstitial, at the boundary: its lowest form also has Si of the clean cell over 0.7 Å from any site, as when the guest pushes an atom aside or takes its place.", "PBEsol": 0.35, "RPBE": 0.45}, {"member": "the Si interstitial", "r²SCAN": 0.05, "PBEsol": 0.08, "RPBE": 0.12}, {"member": "the W interstitial", "note": "For the W interstitial, in the perfect crystal: its route in any direction passes a form with an atom on another element's site, and such routes weren't sought systematically.", "r²SCAN": 0.74, "PBEsol": 0.65, "RPBE": 0.67}]}, {"quantity": "activation energy of that mover's dilute flux in the easiest direction less the perfect crystal's, in eV (with the segregation energy counted)", "methods_and_checks": ["r²SCAN forms and saddles in the DFT code, from a learned potential's search, with the other methods as single points on those structures, scaled to their own lattices. They're at 0 K, with one defect in a small periodic cell. Each migration barrier counts from the lowest state in its own cell, so a boundary that binds the mover can have a higher one than the crystal and still carry more. A migration barrier leaves out the cost of forming the defect. Antisites weren't sought beside a guest, while one of the host's own defects stands for any small group that was found with that atom less or more. Too few measurements could be compared to pass or fail our migration barriers in conducting compounds. The mean error of r²SCAN was 1.56 eV for 3 loosely measured activation energies of guests in films of TiN (205% of their size, with all of ours too high). Such measurements disagree widely, and a film may have open gaps between its grains. The perfect crystal's energy, from which a segregation energy counts, is corrected to a cell of 432 sites, by a method's own change there, or else by that of r²SCAN (or RPBE, for RPBE+D4). In MoSi2 and WSi2 a defect's energy can converge slowly with the cell's size. So a weak binding's sign may differ at a lower coverage. "], "members": [{"member": "H as an interstitial", "r²SCAN": -0.11, "PBEsol": -0.27, "RPBE": -0.25}, {"member": "B as an interstitial", "r²SCAN": -0.2, "PBEsol": -0.16, "RPBE": -0.29}, {"member": "C as an interstitial", "r²SCAN": -1.38, "PBEsol": -1.32, "RPBE": -1.28}, {"member": "N as an interstitial", "r²SCAN": -1.53, "PBEsol": -1.32, "RPBE": -1.32}, {"member": "O as an interstitial", "r²SCAN": -1.74, "PBEsol": -1.67, "RPBE": -1.63}, {"member": "F as an interstitial", "note": "For F as an interstitial, at the boundary: its lowest form also has Si of the clean cell over 0.7 Å from any site, as when the guest pushes an atom aside or takes its place.", "r²SCAN": -1.25, "PBEsol": -1.42, "RPBE": -1.34}, {"member": "the Si interstitial", "r²SCAN": -1.01, "PBEsol": -1.11, "RPBE": -1.2}, {"member": "the W interstitial", "note": "For the W interstitial, in the perfect crystal: its route in any direction passes a form with an atom on another element's site, and such routes weren't sought systematically.", "r²SCAN": -2.56, "PBEsol": -2.59, "RPBE": -2.55}], "agreement": {"margin": 0.05, "all methods": {"on_each_member's_sign": {"agree": 8, "disagree": 0}, "on_each_pair's_order": {"agree": 24, "disagree": 3, "too_close_to_tell": 1}}, "PBEsol against r²SCAN": {"on_each_member's_sign": {"agree": 8, "disagree": 0}, "on_each_pair's_order": {"agree": 24, "disagree": 3, "too_close_to_tell": 1}, "mean_difference": -0.01, "mean_absolute_difference_as_percent_of_the_mean_size": 8.6, "mean_absolute_difference_in_changes_between_members_as_percent_of_their_mean_size": 16.4}, "RPBE against r²SCAN": {"on_each_member's_sign": {"agree": 8, "disagree": 0}, "on_each_pair's_order": {"agree": 24, "disagree": 1, "too_close_to_tell": 3}, "mean_difference": -0.01, "mean_absolute_difference_as_percent_of_the_mean_size": 9.6, "mean_absolute_difference_in_changes_between_members_as_percent_of_their_mean_size": 17.8}}}]}